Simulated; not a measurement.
{"material": "Pnma LaInO₃(001) on R-3m Ba₂NF(10-14)", "family": "junctions of semiconductors and insulators", "design": {"substrate": "Ba2NF", "film": "LaInO3", "fit": 1}, "method": "One abrupt interface between two stoichiometric slabs in vacuum, at 0 K, with the film strained to the substrate. Indices are on the axes of each space group's standard setting. Each crystal was relaxed beforehand in r²SCAN+rVV10 in VASP. The learned potential PET-MAD ranked its faces and endings, and with D3 chose the arrangement, and but for magnetic metals and some other magnets set the film's thinning and inner displacements and each slab's far face, which DFT holds as they are. r²SCAN+rVV10 in our DFT code (PAW, 480 eV, dipole correction) relaxed up to 6 Å on each side of the interface, and the same atoms of each slab alone, for up to three pairs of endings. The values are those of the pair with the highest work of separation less the cost of its two cuts, which is the potential's less what the bare slabs gain in DFT. Band edges are those of the unstrained bulk crystals in HSE06, plus any spin–orbit shift from r²SCAN in VASP, lined up by the atoms' potentials in each slab's middle, and followed to the interface along any field there.", "check_against_measurements": {"summary": "The valence offsets were compared with published measurements on 103 pairs, whatever face was measured, and the conduction offsets on 40, many of them derived from measured gaps. They were 0.91 and 0.93 eV off (root mean square). Half of the valence offsets were within 0.38 eV, but 19 missed by over 1 eV, and the worst by 3.9 eV. Sorted afterwards, those with a face that is said to be made neutral by a partly filled plane, or with a warning of a field, did no better than predicting no change, and those with a gap of over 6 eV were about 1.2 eV off. The work and the dipole are unchecked. About a fifth of the library was added after this comparison: most of its magnets, ordered alloys and semimetals, every crystal of over 24 atoms, and those with Pr, Nd or a noble gas.", "properties": {"valence offset": {"bar": "missed, with a mean error in a change of 0.92 eV, against a bar of 0.35 and 1.76 for predicting no change", "least_change_taken_as_resolved": "0.95 eV"}, "conduction offset": {"bar": "missed, with a mean error in a change of 0.70 eV, against a bar of 0.35 and 1.42 for predicting no change", "least_change_taken_as_resolved": "0.95 eV"}}}, "known_limit": "Our DFT code often warns that a k-mesh, which is shifted off Γ, lacks the crystal's symmetry. For 107 bulk crystals with that warning, the HSE06 gaps were within 0.1 eV of VASP's. Its effect on the slabs is untested.", "warnings": ["Nothing tests how far the two crystals would react in time, or whether this interface could be grown. Other faces, endings or oxygen contents can give very different values."], "substrate": {"formula": "Ba2NF", "space_group": "R-3m", "lattice_lengths_A": [3.977, 3.977, 19.709], "face": "(10-14)", "cells_in_the_ending": 1, "outer_planes_before_relaxing": "Ba₂NF, Ba₂NF at 2.9 Å", "on_the_relaxed_bare_face": "each element's outermost atom lies at a depth of 0.0 Å for Ba, 0.2 Å for F and 0.4 Å for N", "hse06_gap_eV": 1.84, "r2scan_rvv10_gap_without_spin_orbit_coupling_eV": 1.1, "spin_orbit_coupling_included": true, "bare_ionisation_energy_eV": 2.84, "bare_electron_affinity_eV": 1.0}, "film": {"formula": "LaInO3", "space_group": "Pnma", "lattice_lengths_A": [5.941, 8.227, 5.723], "face": "(001)", "cells_in_the_ending": 1, "outer_planes_before_relaxing": "O₂, O at 0.5 Å, La₂In₂ at 1.1 Å, O at 1.8 Å", "on_the_relaxed_bare_face": "each element's outermost atom lies at a depth of 0.0 Å for O, 0.5 Å for La and 0.9 Å for In", "note": "The lattice lengths are the unstrained crystal's, and the bare levels the strained film's.", "hse06_gap_eV": 4.35, "r2scan_rvv10_gap_without_spin_orbit_coupling_eV": 3.51, "spin_orbit_coupling_included": true, "bare_ionisation_energy_eV": 6.31, "bare_electron_affinity_eV": 1.96}, "fit": "2 cells of LaInO₃(001) on 3 of Ba₂NF(10-14), with [010] along [20-2-1], in 95.6 Å² and 236 atoms; the film is strained by +0.4% and −2.6% in the plane and +0.9% along its normal", "values": {"valence_offset_eV": -2.01, "conduction_offset_eV": 0.5, "work_of_separation_J_per_m2": 0.84, "shortest_distance_across_A": 2.4, "interface_dipole_eV": 1.47, "alignment": "straddling (type I), with the lower conduction edge in Ba₂NF and the higher valence edge in Ba₂NF"}, "standard_errors": {}, "definitions": {"valence_offset_eV": "The film's valence edge less the substrate's.", "conduction_offset_eV": "The film's conduction edge less the substrate's.", "work_of_separation_J_per_m2": "The energy to part the interface into two relaxed slabs, with the film still strained.", "shortest_distance_across_A": "The shortest distance between an atom of the substrate and one of the film.", "interface_dipole_eV": "How far joining raises the film's levels against the substrate's, from where a common vacuum level puts them."}, "search": ["the learned potential PET-MAD, with D3's dispersion, relaxed 32 placings, and has a work of separation of 0.91 J/m² for this one", "Ba₂NF ends, before relaxing and in one cell of its face, in Ba₂NF, Ba₂NF at 2.9 Å", "LaInO₃ ends, before relaxing and in one cell of its face, in O₂, O at 0.5 Å, La₂In₂ at 1.1 Å, O at 1.8 Å"], "other_endings": [], "bonding": "shortest distance across 2.40 Å (La–N, the film's atom first); contacts within 1.17 times their covalent radii and 0.7 Å of both atoms' shortest: La–N 2.1 per nm² at 2.40–2.54 Å, O–Ba 7.3 per nm² at 2.54–3.21 Å, La–F 1.0 per nm² at 2.57 Å, In–Ba 2.1 per nm² at 3.45–3.90 Å", "structure": {"cell_A": [[0.0, 8.015, 0.0], [-11.93, 0.0, 0.0], [0.0, 0.0, 56.0]], "symbols": "Ba N F Ba Ba N F Ba Ba N F Ba Ba N F Ba Ba N F Ba Ba N F Ba Ba N F Ba Ba N F Ba Ba N F Ba Ba N F Ba Ba N F Ba Ba N F Ba Ba N F Ba Ba N F Ba Ba N F Ba Ba N F Ba Ba N F Ba Ba N F Ba Ba N F Ba Ba N F Ba Ba N F Ba Ba N F Ba Ba N F Ba Ba N F Ba O O O La In In La O O O O O O La In In La O O O O O O La In In La O O O O O O La In In La O O O O O O La In In La O O O O O O La In In La O O O O O O La In In La O O O O O O La In In La O O O O O O La In In La O O O O O O La In In La O O O O O O La In In La O O O O O O La In In La O O O O O O La In In La O O O O O O La In In La O O O", "substrate_atoms": 96, "positions_from_the_learned_potential_A": [[-7.95, 0.51, 7.18], [-5.96, 2.2, 7.53], [-5.95, 6.34, 7.37], [-3.98, 4.15, 7.41], [-5.97, 2.36, 10.07], [-3.98, 4.27, 10.09], [-3.97, 0.23, 9.98], [-5.97, 6.12, 10.2], [-7.95, 4.28, 12.9], [-5.97, 6.17, 12.98], [-5.97, 2.16, 12.98], [-3.98, 0.04, 13.06], [-5.97, 6.25, 15.72], [-3.98, 0.12, 15.8], [-3.98, 4.13, 15.8], [-5.97, 2.01, 15.88], [-7.95, 0.21, 18.54], [-5.97, 2.1, 18.62], [-5.97, 6.1, 18.62], [-3.98, 3.98, 18.7], [-5.97, 2.18, 21.36], [-3.98, 4.07, 21.44], [-3.98, 0.06, 21.44], [-5.97, 5.96, 21.52], [-7.91, 4.11, 24.13], [-5.95, 6.1, 24.31], [-5.97, 1.93, 24.68], [-3.99, 7.85, 24.49], [-5.89, 6.06, 27.48], [-8.3, 7.97, 27.59], [-8.2, 4.01, 28.06], [-5.77, 1.73, 27.52], [-3.97, 0.51, 7.18], [-1.98, 2.2, 7.53], [-1.98, 6.34, 7.37], [-0.01, 4.15, 7.41], [-1.99, 2.36, 10.07], [-0.0, 4.27, 10.09], [-11.93, 0.23, 9.98], [-1.99, 6.12, 10.2], [-3.98, 4.28, 12.9], [-1.99, 6.17, 12.98], [-1.99, 2.16, 12.98], [-0.0, 0.04, 13.06], [-1.99, 6.25, 15.72], [-0.0, 0.12, 15.8], [-0.0, 4.13, 15.8], [-1.99, 2.01, 15.88], [-3.98, 0.21, 18.54], [-1.99, 2.1, 18.62], [-1.99, 6.1, 18.62], [-0.0, 3.98, 18.7], [-1.99, 2.18, 21.36], [-0.0, 4.07, 21.44], [-0.0, 0.06, 21.44], [-1.99, 5.96, 21.52], [-3.99, 4.13, 24.25], [-2.05, 5.99, 24.34], [-2.01, 1.97, 24.39], [-0.03, 7.85, 24.2], [-1.88, 6.04, 27.02], [-3.82, 7.94, 27.56], [-4.05, 3.9, 26.94], [-1.72, 1.67, 27.3], [-11.93, 0.51, 7.18], [-9.94, 2.2, 7.53], [-9.93, 6.34, 7.37], [-7.96, 4.15, 7.41], [-9.95, 2.36, 10.07], [-7.95, 4.27, 10.09], [-7.95, 0.23, 9.98], [-9.94, 6.12, 10.2], [-11.93, 4.28, 12.9], [-9.94, 6.17, 12.98], [-9.94, 2.16, 12.98], [-7.95, 0.04, 13.06], [-9.94, 6.25, 15.72], [-7.95, 0.12, 15.8], [-7.95, 4.13, 15.8], [-9.94, 2.01, 15.88], [-11.93, 0.21, 18.54], [-9.94, 2.1, 18.62], [-9.94, 6.1, 18.62], [-7.95, 3.98, 18.7], [-9.94, 2.18, 21.36], [-7.95, 4.07, 21.44], [-7.95, 0.06, 21.44], [-9.94, 5.96, 21.52], [-11.92, 4.1, 24.15], [-9.82, 5.86, 24.18], [-9.84, 1.99, 24.25], [-7.97, 7.79, 24.55], [-10.14, 6.07, 27.05], [-11.9, 0.06, 26.6], [-0.14, 3.9, 26.88], [-10.04, 1.88, 27.04], [-8.56, 1.77, 48.82], [-8.56, 6.11, 48.82], [-6.69, 3.94, 48.53], [-9.64, 7.95, 48.02], [-6.64, 5.91, 47.93], [-6.65, 1.97, 47.92], [-9.22, 3.94, 48.07], [-0.2, 7.95, 47.67], [-10.72, 2.38, 46.85], [-10.73, 5.5, 46.85], [-7.64, 2.3, 46.06], [-7.64, 5.57, 46.06], [-9.2, 7.95, 45.74], [-0.2, 3.94, 45.18], [-9.52, 5.93, 45.08], [-9.51, 1.95, 45.08], [-6.85, 7.95, 44.99], [-9.78, 3.94, 44.4], [-11.29, 1.43, 43.93], [-11.29, 6.44, 43.93], [-8.32, 1.46, 43.32], [-8.32, 6.42, 43.32], [-6.78, 3.94, 42.87], [-9.85, 7.95, 42.28], [-6.52, 5.94, 42.19], [-6.52, 1.94, 42.19], [-9.15, 3.94, 42.11], [-0.29, 7.95, 41.51], [-10.68, 2.41, 41.06], [-10.68, 5.47, 41.06], [-7.69, 2.41, 40.43], [-7.69, 5.47, 40.43], [-9.24, 7.95, 39.98], [-0.2, 3.94, 39.38], [-9.5, 5.94, 39.3], [-9.5, 1.94, 39.3], [-6.86, 7.95, 39.21], [-9.76, 3.94, 38.62], [-11.3, 1.46, 38.17], [-11.3, 6.42, 38.17], [-8.32, 1.46, 37.54], [-8.32, 6.42, 37.54], [-6.78, 3.94, 37.09], [-9.85, 7.95, 36.5], [-6.52, 5.94, 36.41], [-6.52, 1.94, 36.41], [-9.15, 3.94, 36.33], [-0.29, 7.95, 35.73], [-10.68, 2.41, 35.28], [-10.68, 5.47, 35.28], [-7.75, 2.4, 34.66], [-7.76, 5.49, 34.66], [-9.3, 7.95, 34.14], [-0.23, 3.94, 33.58], [-9.53, 5.96, 33.44], [-9.52, 1.92, 33.45], [-6.93, 7.94, 33.51], [-9.79, 3.94, 32.78], [-11.47, 1.66, 32.57], [-11.49, 6.22, 32.56], [-8.27, 1.52, 31.68], [-8.26, 6.35, 31.67], [-6.85, 3.94, 31.12], [-8.96, 7.95, 29.91], [-6.29, 5.96, 30.87], [-6.3, 1.91, 30.88], [-9.25, 3.96, 30.51], [-1.03, 7.98, 29.75], [-10.41, 2.01, 29.63], [-10.41, 5.89, 29.69], [-2.59, 1.77, 48.82], [-2.59, 6.11, 48.82], [-0.72, 3.94, 48.53], [-3.68, 7.95, 48.02], [-0.68, 5.91, 47.93], [-0.68, 1.97, 47.92], [-3.26, 3.94, 48.07], [-6.16, 7.95, 47.67], [-4.76, 2.38, 46.85], [-4.76, 5.5, 46.85], [-1.67, 2.3, 46.06], [-1.68, 5.57, 46.06], [-3.24, 7.95, 45.74], [-6.17, 3.94, 45.18], [-3.55, 5.93, 45.08], [-3.55, 1.95, 45.08], [-0.88, 7.95, 44.99], [-3.82, 3.94, 44.4], [-5.32, 1.43, 43.93], [-5.32, 6.44, 43.93], [-2.35, 1.46, 43.32], [-2.35, 6.42, 43.32], [-0.81, 3.94, 42.87], [-3.88, 7.95, 42.28], [-0.55, 5.94, 42.19], [-0.55, 1.94, 42.19], [-3.18, 3.94, 42.11], [-6.25, 7.95, 41.51], [-4.71, 2.41, 41.06], [-4.71, 5.47, 41.06], [-1.73, 2.41, 40.43], [-1.73, 5.47, 40.43], [-3.27, 7.95, 39.98], [-6.17, 3.94, 39.38], [-3.53, 5.94, 39.3], [-3.53, 1.94, 39.3], [-0.9, 7.95, 39.21], [-3.8, 3.94, 38.62], [-5.33, 1.46, 38.17], [-5.34, 6.42, 38.17], [-2.35, 1.46, 37.54], [-2.35, 6.42, 37.54], [-0.81, 3.94, 37.09], [-3.88, 7.95, 36.5], [-0.55, 5.94, 36.41], [-0.55, 1.94, 36.41], [-3.18, 3.94, 36.33], [-6.25, 7.95, 35.73], [-4.71, 2.41, 35.28], [-4.71, 5.47, 35.28], [-1.75, 2.42, 34.66], [-1.75, 5.46, 34.66], [-3.2, 7.95, 34.19], [-6.17, 3.94, 33.7], [-3.51, 5.98, 33.49], [-3.51, 1.9, 33.49], [-0.89, 7.95, 33.48], [-3.8, 3.94, 32.88], [-5.47, 1.61, 32.73], [-5.46, 6.27, 32.72], [-2.35, 1.62, 31.66], [-2.35, 6.25, 31.63], [-0.79, 3.93, 30.66], [-3.56, 7.92, 30.02], [-0.36, 6.1, 30.62], [-0.34, 1.8, 30.64], [-3.23, 3.93, 30.67], [-6.34, 7.94, 30.04], [-4.57, 2.2, 29.72], [-4.58, 5.64, 29.7]], "relaxed_positions_A": [[-7.95, 0.51, 7.18], [-5.96, 2.2, 7.53], [-5.95, 6.34, 7.37], [-3.98, 4.15, 7.41], [-5.97, 2.36, 10.07], [-3.98, 4.27, 10.09], [-3.97, 0.23, 9.98], [-5.97, 6.12, 10.2], [-7.95, 4.28, 12.9], [-5.97, 6.17, 12.98], [-5.97, 2.16, 12.98], [-3.98, 0.04, 13.06], [-5.97, 6.25, 15.72], [-3.98, 0.12, 15.8], [-3.98, 4.13, 15.8], [-5.97, 2.01, 15.88], [-7.95, 0.21, 18.54], [-5.97, 2.1, 18.62], [-5.97, 6.1, 18.62], [-3.98, 3.98, 18.7], [-5.97, 2.18, 21.36], [-3.98, 4.07, 21.44], [-3.98, 0.06, 21.44], [-5.97, 5.96, 21.52], [-7.91, 4.11, 24.14], [-5.96, 6.12, 24.31], [-5.94, 1.94, 24.64], [-3.98, 7.89, 24.5], [-5.92, 6.11, 27.45], [-8.31, 7.99, 27.6], [-8.2, 4.08, 28.14], [-5.68, 1.78, 27.47], [-3.97, 0.51, 7.18], [-1.98, 2.2, 7.53], [-1.98, 6.34, 7.37], [-0.01, 4.15, 7.41], [-1.99, 2.36, 10.07], [-0.0, 4.27, 10.09], [-11.93, 0.23, 9.98], [-1.99, 6.12, 10.2], [-3.98, 4.28, 12.9], [-1.99, 6.17, 12.98], [-1.99, 2.16, 12.98], [0.0, 0.04, 13.06], [-1.99, 6.25, 15.72], [0.0, 0.12, 15.8], [0.0, 4.13, 15.8], [-1.99, 2.01, 15.88], [-3.98, 0.21, 18.54], [-1.99, 2.1, 18.62], [-1.99, 6.1, 18.62], [0.0, 3.98, 18.7], [-1.99, 2.18, 21.36], [0.0, 4.07, 21.44], [0.0, 0.06, 21.44], [-1.99, 5.96, 21.52], [-4.0, 4.12, 24.26], [-2.04, 5.98, 24.41], [-2.02, 1.98, 24.28], [-0.06, 7.87, 24.17], [-1.95, 5.99, 27.03], [-3.83, 7.96, 27.48], [-4.03, 3.99, 26.93], [-1.56, 1.61, 27.43], [-11.93, 0.51, 7.18], [-9.94, 2.2, 7.53], [-9.93, 6.34, 7.37], [-7.96, 4.15, 7.41], [-9.95, 2.36, 10.07], [-7.95, 4.27, 10.09], [-7.95, 0.23, 9.98], [-9.94, 6.12, 10.2], [-11.93, 4.28, 12.9], [-9.94, 6.17, 12.98], [-9.94, 2.16, 12.98], [-7.95, 0.04, 13.06], [-9.94, 6.25, 15.72], [-7.95, 0.12, 15.8], [-7.95, 4.13, 15.8], [-9.94, 2.01, 15.88], [-11.93, 0.21, 18.54], [-9.94, 2.1, 18.62], [-9.94, 6.1, 18.62], [-7.95, 3.98, 18.7], [-9.94, 2.18, 21.36], [-7.95, 4.07, 21.44], [-7.95, 0.06, 21.44], [-9.94, 5.96, 21.52], [-11.92, 4.06, 24.17], [-9.82, 5.87, 24.17], [-9.84, 2.01, 24.18], [-7.99, 7.81, 24.52], [-10.17, 6.12, 27.03], [-11.76, 0.17, 26.56], [-0.16, 3.9, 26.87], [-9.92, 1.97, 27.0], [-8.57, 1.78, 48.8], [-8.57, 6.13, 48.8], [-6.7, 3.95, 48.51], [-9.66, 7.97, 48.0], [-6.66, 5.93, 47.9], [-6.66, 1.98, 47.9], [-9.23, 3.96, 48.05], [-0.21, 7.96, 47.65], [-10.74, 2.39, 46.83], [-10.74, 5.51, 46.83], [-7.65, 2.32, 46.04], [-7.66, 5.59, 46.04], [-9.22, 7.96, 45.72], [-0.22, 3.95, 45.16], [-9.53, 5.95, 45.06], [-9.53, 1.96, 45.06], [-6.86, 7.96, 44.97], [-9.8, 3.95, 44.38], [-11.3, 1.45, 43.91], [-11.3, 6.46, 43.91], [-8.33, 1.47, 43.3], [-8.33, 6.43, 43.3], [-6.79, 3.95, 42.84], [-9.86, 7.96, 42.26], [-6.53, 5.96, 42.17], [-6.53, 1.95, 42.17], [-9.16, 3.95, 42.08], [-0.3, 7.96, 41.49], [-10.69, 2.43, 41.04], [-10.69, 5.48, 41.04], [-7.71, 2.43, 40.41], [-7.71, 5.48, 40.41], [-9.25, 7.96, 39.96], [-0.21, 3.95, 39.36], [-9.51, 5.96, 39.28], [-9.51, 1.95, 39.28], [-6.88, 7.96, 39.19], [-9.77, 3.95, 38.6], [-11.31, 1.47, 38.15], [-11.31, 6.43, 38.15], [-8.33, 1.47, 37.52], [-8.33, 6.43, 37.52], [-6.79, 3.95, 37.07], [-9.86, 7.96, 36.48], [-6.53, 5.96, 36.39], [-6.53, 1.95, 36.39], [-9.16, 3.95, 36.31], [-0.3, 7.96, 35.71], [-10.69, 2.43, 35.26], [-10.69, 5.48, 35.26], [-7.77, 2.41, 34.65], [-7.77, 5.5, 34.64], [-9.29, 7.96, 34.13], [-0.25, 3.96, 33.58], [-9.54, 5.98, 33.42], [-9.53, 1.93, 33.43], [-6.93, 7.95, 33.48], [-9.82, 3.95, 32.77], [-11.47, 1.65, 32.55], [-11.49, 6.25, 32.53], [-8.28, 1.52, 31.65], [-8.27, 6.37, 31.65], [-6.87, 3.94, 31.09], [-9.01, 7.97, 29.89], [-6.31, 5.96, 30.83], [-6.31, 1.92, 30.84], [-9.28, 3.98, 30.48], [-1.05, 8.0, 29.71], [-10.45, 2.05, 29.6], [-10.46, 5.9, 29.66], [-2.61, 1.78, 48.8], [-2.6, 6.13, 48.8], [-0.73, 3.95, 48.51], [-3.69, 7.97, 48.0], [-0.69, 5.93, 47.9], [-0.69, 1.98, 47.9], [-3.27, 3.96, 48.05], [-6.17, 7.96, 47.65], [-4.77, 2.39, 46.83], [-4.78, 5.51, 46.83], [-1.68, 2.32, 46.04], [-1.69, 5.59, 46.04], [-3.25, 7.96, 45.72], [-6.18, 3.95, 45.16], [-3.56, 5.95, 45.06], [-3.56, 1.96, 45.06], [-0.9, 7.96, 44.97], [-3.83, 3.95, 44.38], [-5.33, 1.45, 43.91], [-5.34, 6.46, 43.91], [-2.37, 1.47, 43.3], [-2.36, 6.43, 43.3], [-0.82, 3.95, 42.84], [-3.9, 7.96, 42.26], [-0.56, 5.96, 42.17], [-0.56, 1.95, 42.17], [-3.2, 3.95, 42.08], [-6.27, 7.96, 41.49], [-4.72, 2.43, 41.04], [-4.73, 5.48, 41.04], [-1.74, 2.43, 40.41], [-1.74, 5.48, 40.41], [-3.28, 7.96, 39.96], [-6.18, 3.95, 39.36], [-3.55, 5.96, 39.28], [-3.54, 1.95, 39.28], [-0.91, 7.96, 39.19], [-3.81, 3.95, 38.6], [-5.35, 1.47, 38.15], [-5.35, 6.43, 38.15], [-2.37, 1.47, 37.52], [-2.36, 6.43, 37.52], [-0.82, 3.95, 37.07], [-3.9, 7.96, 36.48], [-0.56, 5.96, 36.39], [-0.56, 1.95, 36.39], [-3.2, 3.95, 36.31], [-6.27, 7.96, 35.71], [-4.72, 2.43, 35.26], [-4.73, 5.48, 35.26], [-1.77, 2.44, 34.65], [-1.77, 5.47, 34.64], [-3.23, 7.96, 34.17], [-6.19, 3.95, 33.67], [-3.52, 5.99, 33.47], [-3.52, 1.92, 33.47], [-0.9, 7.96, 33.46], [-3.81, 3.95, 32.86], [-5.47, 1.62, 32.69], [-5.46, 6.28, 32.68], [-2.33, 1.61, 31.66], [-2.35, 6.29, 31.62], [-0.83, 3.95, 30.64], [-3.58, 7.93, 30.01], [-0.39, 6.11, 30.61], [-0.35, 1.82, 30.65], [-3.25, 3.94, 30.64], [-6.32, 7.95, 30.02], [-4.56, 2.2, 29.71], [-4.57, 5.67, 29.67]], "largest_force_eV_per_A": 0.034}, "run_times": ["structure search with the learned potential PET-MAD and D3 (236 atoms): 1,061 s on 16 vCPUs (AMD EPYC).", "r²SCAN+rVV10 potentials and edges of a bulk crystal in our DFT code, 2 runs (4 to 20 atoms): 5 to 13 s each on 16 vCPUs (AMD EPYC).", "HSE06 band edges of a bulk crystal in our DFT code (4 atoms): 5 s on 16 vCPUs (AMD EPYC).", "HSE06 band edges of a bulk crystal in our DFT code (20 atoms): 16 s on 60 vCPUs (AMD EPYC).", "r²SCAN+rVV10 relaxation of a slab in our DFT code, 3 runs (96 to 236 atoms): 145 to 587 s each on 16 vCPUs (AMD EPYC, Intel Xeon).", "r²SCAN+rVV10 single point of a slab in our DFT code, 3 runs (96 to 236 atoms): 93 to 612 s each on 16 vCPUs (AMD EPYC, Intel Xeon)."]}